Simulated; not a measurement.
{"property": "segregation of a dopant, solute or vacancy to a planar fault", "host": "RuAl", "host_structure": "B2", "fault": "antiphase boundary on (1 1 0), with a shift of 1/2[1 -1 1]", "guest": "Sc on a site of Al", "series": ["Guests on sites of Al at the antiphase boundary on (1 1 0), with a shift of 1/2[1 -1 1] in B2 RuAl"], "definition": "A segregation energy is that of the cell with the guest at a site, less that with it at the reference, 11.6 Å from the fault's middle. A negative one means that the fault binds the guest. As the clean fault relaxed, its two sides moved 0.6 Å sideways from the ideal structure's.", "method": "r²SCAN, with plane waves and PAW, in a fixed periodic cell of 132 sites, in which the faults lie 23 Å apart and the guest 8.4 Å from its images. The learned potential PET-MAD, which knows no charge, relaxed 15 starts, with the guest or its neighbours pushed off each site. r²SCAN relaxed every atom, from each ideal site, keeping each start's symmetry. The plane waves faded out smoothly about a cutoff of 450 eV, with Gaussian smearing of 0.2 eV, and energies are taken to zero width. It was relaxed on 3×3×1 k-points, and its energy is on 9×8×2. The DFT code's search for lower electronic states ran on each final structure, on the coarser mesh, and included magnetic ones. PBEsol and RPBE repeated the main sites as single points on r²SCAN's structures, at 360 and 360 eV. The structures were scaled by 0.998 for PBEsol and 1.013 for RPBE, which brings the pure host to that functional's own volume. There is no spin–orbit coupling, and no vibration or temperature. Neighbours are listed out to 3.15 Å, or to 1.22 times the nearest one's distance if that is more.", "known_errors": "These segregation energies haven't been checked against measurements. Wider or longer cells, or denser k-meshes, moved the energies of ten substitutional solutes in nonmagnetic elemental metals by 0.005 eV (5%) on average, and at most by 0.02. Larger cells weren't tried in compounds. A search with three times the starts and no symmetry changed one of 13 cases drawn at random, none of them an interstitial, by over 0.01 eV. That was Ni in TiN, by 0.06, which can leave its site in several directions. A metal's expansion is an estimate, corrected by the finer mesh's stress and a guessed stiffness, and can differ by 0.05 Å from its relaxed structure's.", "segregation_energy_on_the_site_nearest_the_fault's_middle_eV": {"r2SCAN": -0.366, "PBEsol": -0.322, "RPBE": -0.296}, "agreement": "The methods agree on the sign. They span 0.07, or 21% of their mean size.", "sites": [{"height_ang": -1.13, "segregation_energy_eV": {"r2SCAN": -0.366, "PBEsol": -0.322, "RPBE": -0.296}, "r2SCAN": {"without_the_guest": {"neighbours_ang": "2 Ru at 2.525, 2 Ru at 2.578, 2 Ru at 2.598, 1 Ru at 2.761, 2 Al at 2.876, 1 Al at 2.922, 1 Al at 2.974, 2 Al at 2.983"}, "neighbours_ang": "2 Ru at 2.608, 2 Ru at 2.630, 2 Ru at 2.669, 1 Ru at 2.826, 1 Al at 2.895, 1 Al at 2.901, 1 Al at 2.954, 2 Al at 2.992, 1 Al at 3.014", "move_off_the_site_ang": 0.05, "bader_charge_e": 1.47, "segregation_on_the_coarser_mesh_eV": -0.382}}, {"height_ang": -3.19, "segregation_energy_eV": {"r2SCAN": -0.042, "PBEsol": -0.044, "RPBE": -0.045}, "r2SCAN": {"without_the_guest": {"neighbours_ang": "2 Ru at 2.574, 4 Ru at 2.583, 2 Ru at 2.670, 1 Al at 2.922, 1 Al at 2.965, 2 Al at 2.976, 2 Al at 2.983"}, "neighbours_ang": "2 Ru at 2.630, 4 Ru at 2.649, 2 Ru at 2.758, 3 Al at 2.960, 2 Al at 2.978, 1 Al at 2.989", "move_off_the_site_ang": 0.03, "segregation_on_the_coarser_mesh_eV": -0.06}}, {"height_ang": -5.28, "segregation_energy_eV": {"r2SCAN": -0.026}, "r2SCAN": {"without_the_guest": {"neighbours_ang": "4 Ru at 2.583, 4 Ru at 2.588, 1 Al at 2.965, 2 Al at 2.979, 3 Al at 2.984"}, "neighbours_ang": "4 Ru at 2.652, 4 Ru at 2.663, 5 Al at 2.977, 1 Al at 2.984", "move_off_the_site_ang": 0.01, "segregation_on_the_coarser_mesh_eV": -0.048}}, {"height_ang": -9.5, "segregation_energy_eV": {"r2SCAN": 0.008}, "r2SCAN": {"without_the_guest": {"neighbours_ang": "8 Ru at 2.583, 4 Al at 2.983, 2 Al at 2.987"}, "neighbours_ang": "4 Ru at 2.654, 4 Ru at 2.660, 2 Al at 2.976, 4 Al at 2.982", "move_off_the_site_ang": 0.0, "bader_charge_e": 1.51, "segregation_on_the_coarser_mesh_eV": 0.004}}, {"height_ang": -11.61, "role": "the reference", "stands_at_eV": 0.0, "r2SCAN": {"without_the_guest": {"neighbours_ang": "8 Ru at 2.584, 6 Al at 2.982"}, "neighbours_ang": "4 Ru at 2.653, 4 Ru at 2.660, 2 Al at 2.975, 4 Al at 2.980", "move_off_the_site_ang": 0.0, "bader_charge_e": 1.51}}], "relaxation_volume_at_the_reference_from_the_cell's_pressure_r2SCAN_ang3": 6.2, "clean_fault_r2SCAN": {"energy_mJ_per_m2": 610, "expansion_along_the_normal_ang": 0.17, "volume_for_each_site_ang3": 13.37}, "perfect_crystal_r2SCAN": {"space_group": "Pm-3m (221)", "unstrained_cell_to_which_the_indices_refer": {"a_ang": 2.983, "b_ang": 2.983, "c_ang": 2.983, "alpha": 90.0, "beta": 90.0, "gamma": 90.0}, "bulk_modulus_at_fixed_shape_and_sites_GPa": 220}, "structures_r2SCAN": {"about": "The atoms are those nearest the guest, in Å from it, with z along the fault's normal.", "cell_ang": [[0.0, 8.438, 0.0], [-8.95, 0.0, 0.0], [-1.492, 0.559, 23.374]], "at_a_height_of_-1.13_ang": ["Sc 0.000 0.000 0.000", "Ru 1.513 -0.049 -2.121", "Ru -1.521 -0.049 -2.121", "Ru 1.535 2.132 0.110", "Ru -1.536 2.132 0.111", "Ru 1.511 -2.195 0.138", "Ru -1.514 -2.195 0.140", "Ru -0.008 -1.678 2.274", "Al 1.507 0.451 2.430", "Al -1.521 0.450 2.429", "Al -0.004 2.064 -2.114", "Al 2.990 -0.024 -0.039", "Al -2.992 -0.023 -0.038", "Al -0.004 -2.168 -2.093", "Ru -0.008 2.535 2.208", "Ru 2.972 -1.653 2.233", "Ru -2.987 -1.652 2.233", "Al -0.001 4.192 -0.046", "Al 2.993 2.058 -2.111", "Al -2.998 2.059 -2.110", "Al -0.003 -0.054 -4.215", "Al 2.979 -2.169 -2.100", "Al -2.985 -2.170 -2.100", "Ru -0.006 0.464 4.442", "Ru 2.985 2.567 2.231", "Ru -3.002 2.566 2.231", "Al 1.483 -3.792 2.377", "Al -1.499 -3.793 2.378"], "at_the_reference": ["Sc 0.000 0.000 0.000", "Ru 1.537 -2.163 -0.002", "Ru 1.536 2.163 0.000", "Ru -1.536 -2.163 0.000", "Ru -1.537 2.163 0.002", "Ru -1.533 -0.003 2.172", "Ru 1.533 0.003 -2.172", "Ru 1.538 -0.003 2.173", "Ru -1.538 0.003 -2.173", "Al 2.975 0.000 0.001", "Al -2.975 0.000 -0.001", "Al -0.003 -2.105 -2.109", "Al 0.003 2.105 2.109", "Al 0.003 -2.108 2.108", "Al -0.003 2.108 -2.108", "Al 0.000 4.219 0.000", "Al 2.994 -2.117 -2.124", "Al -2.994 2.117 2.124", "Al 2.992 2.121 -2.124", "Al -2.992 -2.121 2.124", "Al 2.998 2.117 2.123", "Al -2.998 -2.117 -2.123", "Al 2.997 -2.121 2.123", "Al -2.997 2.121 -2.123", "Al 0.003 -0.001 4.242", "Al -0.003 0.001 -4.242"]}, "run_times": ["r²SCAN relaxation of the perfect crystal, in the DFT code (2 atoms): 15 s on 8 vCPUs (AMD EPYC).", "a search of a boundary's structures on the learned potential PET-MAD (22 atoms): 35 s on 16 vCPUs (Intel Xeon).", "r²SCAN relaxation of a fault, with single points of it and of the perfect crystal, in the DFT code (22 atoms): 581 s on 16 vCPUs (AMD EPYC).", "a search of a guest's sites and forms on the learned potential PET-MAD (132 atoms): 32 s on 16 vCPUs (Intel Xeon).", "r²SCAN runs of the wide cell without a guest, in the DFT code, 2 runs (132 atoms): 258 to 456 s each on 16 vCPUs (AMD EPYC).", "r²SCAN relaxation and single point of a guest at one site, in the DFT code, 5 runs (132 atoms): 1,051 to 2,267 s each on 16 vCPUs (AMD EPYC, Intel Xeon).", "PBEsol search for the perfect crystal's volume, in the DFT code (2 atoms): 6 s on 8 vCPUs (AMD EPYC).", "PBEsol single points on r²SCAN's structures, in the DFT code, 3 runs (132 atoms): 529 to 806 s each on 16 vCPUs (Intel Xeon).", "RPBE search for the perfect crystal's volume, in the DFT code (2 atoms): 9 s on 8 vCPUs (AMD EPYC).", "RPBE single points on r²SCAN's structures, in the DFT code, 3 runs (132 atoms): 462 to 659 s each on 16 vCPUs (AMD EPYC)."]}